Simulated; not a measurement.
{"formula": "Au2P7", "space_group": "C2/m", "property": "band gap", "method": {"name": "HSE06, without phonons or spin–orbit coupling, but for the values that name the coupling", "program": "dft", "known_error": "In our tests on 150 semiconductors to which it gave 1 to 4 eV, HSE06 missed the measured gap by 0.3 eV on average, and was up to about 1 eV too narrow in ionic ones."}, "notes": ["The change that spin–orbit coupling makes to the gap is from HSE06 made self-consistent with it."], "values": {"band_gap_eV": 1.02, "gap_type": "direct", "valence_top_at": "Γ", "conduction_bottom_at": "Γ", "least_direct_gap_eV": 1.02, "band_gap_with_spin_orbit_eV": 0.98, "least_direct_gap_with_spin_orbit_eV": 0.98}, "structure": {"cell": {"a": 13.214, "b": 7.509, "c": 15.033, "beta": 108.65}, "sites": [["Au", "4i", 0.0593, 0, 0.3012], ["Au", "4i", 0.155, 0, 0.9736], ["Au", "4i", 0.2713, 0, 0.5715], ["Au", "4i", 0.4184, 0, 0.2063], ["P", "4i", 0.116, 0, 0.8025], ["P", "4i", 0.2372, 0, 0.3999], ["P", "4i", 0.3518, 0, 0.0393], ["P", "4i", 0.4662, 0, 0.6344], ["P", "8j", 0.0127, 0.2565, 0.5758], ["P", "8j", 0.0901, 0.273, 0.0218], ["P", "8j", 0.1263, 0.3479, 0.1725], ["P", "8j", 0.1892, 0.247, 0.6258], ["P", "8j", 0.2042, 0.2344, 0.7789]], "relaxed_in": "r²SCAN", "starting_structure": "a guess, made by putting other elements into another crystal's structure, and relaxing or resizing it with learned potentials"}, "ground_state": {"method": "r²SCAN", "program": "dft", "energy_above_hull_meV_per_atom": 18, "band_gap_eV": 0.67, "band_gap_with_spin_orbit_eV": 0.63, "magnetic_order": "none"}, "run_times": {"this_property": ["HSE06 single point with band energies (36 atoms, 15 k-points, bands at 6 k-points): 28 s on 32 vCPUs (AMD EPYC).", "HSE06 single point (36 atoms, 9 k-points): 17 s on 16 vCPUs (AMD EPYC).", "HSE06+SOC single point (36 atoms, 9 k-points): 75 s on 32 vCPUs (AMD EPYC).", "Together these used 59 vCPU-minutes."]}}